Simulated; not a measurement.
{"material": "amorphous Si₇₃Al₂₂Ti₅ oxynitride with 24% N", "family": "silicate, aluminate and oxynitride glasses", "design": {"Al": 22, "Mg": 0, "Sr": 0, "La": 0, "Y": 0, "Sc": 0, "Ta": 0, "Ti": 5, "nitrogen": 24}, "nominal_atomic_percent": {"Si": 27.16, "Al": 8.19, "Ti": 1.86, "O": 47.72, "N": 15.07}, "method": "One small cell of this glass, which a learned potential quenched from the melt. r²SCAN in the DFT code relaxed the atoms without spin, in a cell whose volume the potential had set, and HSE06 was run on the result. A gap lies between a cell's highest filled and lowest empty levels at Γ, so tail and defect states count. The formation energy is from the elements' crystals and O₂ and N₂ molecules, with no correction. The quench is many orders of magnitude faster than any real melt's, and the glass has no hydrogen or pores, so a deposited film may be denser or lighter. This composition may crystallise, unmix or lose nitrogen when it is really melted.", "check_against_measurements": "None of these values has been checked against measurements.", "atoms_in_the_cell": {"Al": 7, "N": 11, "O": 38, "Si": 21, "Ti": 1}, "shows_crystalline_order": false, "formation_energy_ev_per_atom": -2.473, "r2scan_gap_ev": 1.967, "hse06_gap_ev": 3.2, "relaxation": {"converged": true, "steps": 5, "energy_change_ev": -0.092, "largest_force_left_ev_per_angstrom": 0.06}, "structure_from_the_learned_potential": {"cubic_cell_side_angstrom": 10.038, "positions_angstrom": {"Al": [[7.87, 6.409, 8.001], [2.665, 3.077, 2.852], [2.751, 2.788, 5.646], [5.909, 4.196, 7.321], [0.626, 3.58, 0.262], [3.751, 0.409, 4.638], [2.935, 6.272, 0.689]], "N": [[1.479, 8.696, 6.48], [7.334, 4.659, 8.443], [3.179, 6.364, 5.164], [9.717, 6.866, 8.213], [0.318, 0.316, 4.26], [6.762, 2.519, 0.421], [6.963, 7.654, 9.131], [2.999, 1.149, 2.877], [6.342, 4.124, 5.439], [4.078, 4.175, 3.465], [2.619, 8.909, 4.019]], "O": [[2.626, 4.036, 6.752], [1.393, 5.261, 9.974], [6.352, 2.711, 3.145], [2.772, 6.2, 2.397], [9.477, 6.835, 0.887], [2.392, 1.055, 5.802], [7.605, 6.382, 6.281], [3.333, 9.492, 0.733], [6.798, 7.623, 1.796], [0.088, 2.321, 9.228], [1.125, 9.961, 9.189], [0.038, 0.93, 6.999], [6.91, 5.368, 0.901], [8.081, 0.831, 2.38], [0.951, 9.531, 1.761], [7.165, 8.394, 4.328], [8.552, 0.027, 8.97], [9.214, 2.625, 3.634], [8.971, 4.142, 0.692], [4.674, 5.448, 7.381], [5.212, 9.8, 5.222], [1.782, 7.611, 0.063], [4.609, 6.599, 0.342], [1.682, 3.174, 1.502], [5.136, 6.734, 3.536], [1.564, 3.32, 4.362], [4.361, 2.24, 5.039], [7.122, 9.182, 6.942], [5.953, 0.257, 9.074], [5.521, 0.547, 1.957], [7.618, 5.925, 3.65], [0.026, 5.002, 2.978], [0.633, 6.777, 5.362], [5.382, 2.67, 8.028], [9.151, 4.459, 5.353], [7.757, 0.76, 4.994], [4.161, 1.834, 0.234], [2.167, 6.451, 7.593]], "Si": [[6.733, 1.665, 1.959], [7.445, 4.046, 9.981], [2.066, 7.702, 5.071], [0.014, 3.879, 4.145], [3.986, 0.763, 1.459], [1.779, 9.236, 0.401], [3.227, 5.551, 6.717], [7.667, 5.172, 5.251], [3.772, 5.85, 3.625], [5.364, 3.354, 4.276], [7.144, 9.286, 8.574], [0.967, 0.171, 5.916], [6.608, 7.266, 3.362], [5.562, 1.822, 9.362], [0.803, 7.187, 6.983], [6.199, 6.89, 0.415], [0.465, 6.613, 9.677], [6.771, 9.557, 5.417], [1.628, 9.982, 3.17], [8.845, 1.068, 3.828], [9.924, 0.85, 8.632]], "Ti": [[8.725, 5.625, 1.957]]}}, "structure_relaxed_by_dft": {"cubic_cell_side_angstrom": 10.038, "positions_angstrom": {"Al": [[7.864, 6.4, 8.013], [2.664, 3.088, 2.855], [2.741, 2.782, 5.672], [5.902, 4.203, 7.331], [0.615, 3.56, 0.265], [3.766, 0.421, 4.629], [2.953, 6.292, 0.722]], "N": [[1.491, 8.684, 6.468], [7.342, 4.648, 8.437], [3.19, 6.375, 5.178], [9.723, 6.851, 8.21], [0.315, 0.326, 4.254], [6.753, 2.513, 0.411], [6.958, 7.651, 9.127], [3.002, 1.158, 2.867], [6.333, 4.137, 5.446], [4.084, 4.189, 3.461], [2.616, 8.917, 4.007]], "O": [[2.664, 4.052, 6.748], [1.413, 5.252, 9.979], [6.326, 2.687, 3.145], [2.758, 6.222, 2.422], [9.499, 6.822, 0.882], [2.388, 1.053, 5.795], [7.613, 6.377, 6.29], [3.338, 9.496, 0.728], [6.833, 7.612, 1.804], [0.064, 2.318, 9.219], [1.116, 9.964, 9.192], [0.031, 0.901, 6.997], [6.924, 5.366, 0.889], [8.08, 0.828, 2.378], [0.954, 9.555, 1.75], [7.177, 8.39, 4.336], [8.536, 0.033, 8.971], [9.183, 2.633, 3.628], [8.962, 4.143, 0.703], [4.696, 5.479, 7.404], [5.216, 9.793, 5.224], [1.788, 7.612, 0.073], [4.626, 6.59, 0.363], [1.663, 3.146, 1.508], [5.133, 6.753, 3.523], [1.556, 3.335, 4.363], [4.35, 2.241, 5.033], [7.139, 9.181, 6.942], [5.941, 0.26, 9.065], [5.528, 0.532, 1.939], [7.615, 5.918, 3.66], [10.02, 4.998, 2.957], [0.661, 6.756, 5.358], [5.354, 2.681, 8.03], [9.153, 4.47, 5.349], [7.752, 0.762, 4.992], [4.155, 1.842, 0.237], [2.167, 6.445, 7.592]], "Si": [[6.736, 1.66, 1.955], [7.441, 4.031, 9.97], [2.079, 7.703, 5.067], [0.004, 3.874, 4.145], [3.99, 0.766, 1.453], [1.781, 9.247, 0.398], [3.253, 5.567, 6.73], [7.668, 5.174, 5.255], [3.779, 5.861, 3.64], [5.361, 3.358, 4.285], [7.13, 9.286, 8.572], [0.975, 0.156, 5.915], [6.608, 7.265, 3.374], [5.544, 1.826, 9.35], [0.806, 7.169, 6.97], [6.215, 6.888, 0.421], [0.489, 6.598, 9.662], [6.773, 9.557, 5.416], [1.628, 9.99, 3.169], [8.837, 1.066, 3.827], [9.905, 0.842, 8.627]], "Ti": [[8.699, 5.639, 1.94]]}}, "run_times": ["a learned potential's quench at 7 K/ps in LAMMPS, 4 melts to a run, 4 runs (398 to 403 atoms): 4,906 to 4,981 s each on 4 vCPUs (AMD EPYC).", "a learned potential's quench of 6 small cells in LAMMPS (78 atoms): 267 s on 4 vCPUs (AMD EPYC).", "r²SCAN relaxation, 6 runs (78 atoms): 17 to 61 s each on 16 vCPUs (AMD EPYC, Intel Xeon).", "r²SCAN single point, 6 runs (78 atoms): 6 to 9 s each on 16 vCPUs (AMD EPYC, Intel Xeon).", "HSE06 single point, 6 runs (78 atoms): 12 to 44 s each on 16 vCPUs (AMD EPYC, Intel Xeon)."]}